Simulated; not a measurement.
{"material": "Fm-3m Na₂Te(110) on Cmc2₁ Zn₂PN₃(100)", "family": "junctions of semiconductors and insulators", "design": {"substrate": "Zn2PN3", "film": "Na2Te", "fit": 1}, "method": "One abrupt interface between two stoichiometric slabs in vacuum, at 0 K, with the film strained to the substrate. Indices are on the axes of each space group's standard setting. Each crystal was relaxed beforehand in r²SCAN+rVV10 in VASP. The learned potential PET-MAD ranked its faces and endings, and with D3 chose the arrangement, and but for magnetic metals and some other magnets set the film's thinning and inner displacements and each slab's far face, which DFT holds as they are. r²SCAN+rVV10 in our DFT code (PAW, 480 eV, dipole correction) relaxed up to 6 Å on each side of the interface, and the same atoms of each slab alone, for up to three pairs of endings. The values are those of the pair with the highest work of separation less the cost of its two cuts, which is the potential's less what the bare slabs gain in DFT. Band edges are those of the unstrained bulk crystals in HSE06, plus any spin–orbit shift from r²SCAN in VASP, lined up by the atoms' potentials in each slab's middle, and followed to the interface along any field there.", "check_against_measurements": {"summary": "The valence offsets were compared with published measurements on 103 pairs, whatever face was measured, and the conduction offsets on 40, many of them derived from measured gaps. They were 0.91 and 0.93 eV off (root mean square). Half of the valence offsets were within 0.38 eV, but 19 missed by over 1 eV, and the worst by 3.9 eV. Sorted afterwards, those with a face that is said to be made neutral by a partly filled plane, or with a warning of a field, did no better than predicting no change, and those with a gap of over 6 eV were about 1.2 eV off. The work and the dipole are unchecked. About a fifth of the library was added after this comparison: most of its magnets, ordered alloys and semimetals, every crystal of over 24 atoms, and those with Pr, Nd or a noble gas.", "properties": {"valence offset": {"bar": "missed, with a mean error in a change of 0.92 eV, against a bar of 0.35 and 1.76 for predicting no change", "least_change_taken_as_resolved": "0.95 eV"}, "conduction offset": {"bar": "missed, with a mean error in a change of 0.70 eV, against a bar of 0.35 and 1.42 for predicting no change", "least_change_taken_as_resolved": "0.95 eV"}}}, "known_limit": "Our DFT code often warns that a k-mesh, which is shifted off Γ, lacks the crystal's symmetry. For 107 bulk crystals with that warning, the HSE06 gaps were within 0.1 eV of VASP's. Its effect on the slabs is untested.", "warnings": ["Nothing tests how far the two crystals would react in time, or whether this interface could be grown. Other faces, endings or oxygen contents can give very different values."], "substrate": {"formula": "Zn2PN3", "space_group": "Cmc2_1", "lattice_lengths_A": [9.309, 5.438, 4.92], "face": "(100)", "cells_in_the_ending": 1, "outer_planes_before_relaxing": "Zn₂N₂, P₂N₂ at 1.5 Å, Zn₂N₂ at 3.0 Å", "on_the_relaxed_bare_face": "each element's outermost atom lies at a depth of 0.0 Å for N, 0.1 Å for Zn and 1.3 Å for P", "hse06_gap_eV": 4.21, "r2scan_rvv10_gap_without_spin_orbit_coupling_eV": 3.13, "spin_orbit_coupling_included": true, "bare_ionisation_energy_eV": 6.09, "bare_electron_affinity_eV": 1.87}, "film": {"formula": "Na2Te", "space_group": "Fm-3m", "lattice_lengths_A": [7.223, 7.223, 7.223], "face": "(110)", "cells_in_the_ending": 1, "outer_planes_before_relaxing": "Na₂Te, Na₂Te at 2.6 Å", "on_the_relaxed_bare_face": "each element's outermost atom lies at a depth of 0.0 Å for Te and 0.1 Å for Na", "note": "The lattice lengths are the unstrained crystal's, and the bare levels the strained film's.", "hse06_gap_eV": 2.72, "r2scan_rvv10_gap_without_spin_orbit_coupling_eV": 2.66, "spin_orbit_coupling_included": true, "bare_ionisation_energy_eV": 5.03, "bare_electron_affinity_eV": 2.31}, "fit": "3 cells of Na₂Te(110) on 4 of Zn₂PN₃(100), with [1-10] along [001], in 107.0 Å² and 264 atoms; the film is strained by +0.4% and −3.7% in the plane and +1.1% along its normal", "values": {"valence_offset_eV": 0.6, "conduction_offset_eV": -0.89, "work_of_separation_J_per_m2": 0.52, "shortest_distance_across_A": 2.5, "interface_dipole_eV": -0.46, "alignment": "straddling (type I), with the lower conduction edge in Na₂Te and the higher valence edge in Na₂Te"}, "standard_errors": {}, "definitions": {"valence_offset_eV": "The film's valence edge less the substrate's.", "conduction_offset_eV": "The film's conduction edge less the substrate's.", "work_of_separation_J_per_m2": "The energy to part the interface into two relaxed slabs, with the film still strained.", "shortest_distance_across_A": "The shortest distance between an atom of the substrate and one of the film.", "interface_dipole_eV": "How far joining raises the film's levels against the substrate's, from where a common vacuum level puts them."}, "search": ["the learned potential PET-MAD, with D3's dispersion, relaxed 32 placings, and has a work of separation of 0.59 J/m² for this one", "Zn₂PN₃ ends, before relaxing and in one cell of its face, in Zn₂N₂, P₂N₂ at 1.5 Å, Zn₂N₂ at 3.0 Å", "Na₂Te ends, before relaxing and in one cell of its face, in Na₂Te, Na₂Te at 2.6 Å"], "other_endings": [], "bonding": "shortest distance across 2.50 Å (Na–N, the film's atom first); contacts within 1.17 times their covalent radii and 0.7 Å of both atoms' shortest: Na–N 3.7 per nm² at 2.50–2.66 Å, Te–Zn 2.8 per nm² at 2.65–2.79 Å, Na–Zn 6.5 per nm² at 2.90–3.32 Å", "structure": {"cell_A": [[4.92, 0.0, 0.0], [0.0, 21.751, 0.0], [0.0, 0.0, 50.4]], "symbols": "Zn Zn N N P P N N N N Zn Zn Zn Zn N N P P N N N N Zn Zn Zn Zn N N P P N N N N Zn Zn Zn Zn N N P P N N N N Zn Zn Zn Zn N N P P N N N N Zn Zn Zn Zn N N P P N N N N Zn Zn Zn Zn N N P P N N N N Zn Zn Zn Zn N N P P N N N N Zn Zn Zn Zn N N P P N N N N Zn Zn Zn Zn N N P P N N N N Zn Zn Zn Zn N N P P N N N N Zn Zn Zn Zn N N P P N N N N Zn Zn Zn Zn N N P P N N N N Zn Zn Zn Zn N N P P N N N N Zn Zn Zn Zn N N P P N N N N Zn Zn Zn Zn N N P P N N N N Zn Zn Na Na Te Na Na Te Na Na Te Na Na Te Na Na Te Na Na Te Na Na Te Na Na Te Na Na Te Na Na Te Na Na Te Na Na Te Na Na Te Na Na Te Na Na Te Na Na Te Na Na Te Na Na Te Na Na Te Na Na Te Na Na Te Na Na Te Na Na Te Na Na Te", "substrate_atoms": 192, "positions_from_the_learned_potential_A": [[2.55, 3.49, 6.66], [0.09, 1.95, 6.65], [4.45, 3.79, 6.57], [1.99, 1.64, 6.57], [2.39, 0.88, 7.92], [4.85, 4.56, 7.92], [4.11, 0.65, 7.94], [1.65, 4.79, 7.94], [2.0, 1.65, 9.3], [4.46, 3.79, 9.3], [0.0, 1.85, 9.52], [2.47, 3.58, 9.52], [2.46, 0.87, 11.07], [4.92, 4.57, 11.07], [4.45, 1.07, 11.27], [1.99, 4.37, 11.27], [2.4, 3.59, 12.62], [4.86, 1.85, 12.62], [4.1, 3.36, 12.62], [1.64, 2.08, 12.62], [1.99, 4.37, 13.96], [4.45, 1.07, 13.96], [4.92, 4.57, 14.15], [2.46, 0.87, 14.15], [2.46, 3.58, 15.74], [4.92, 1.85, 15.74], [4.45, 3.79, 15.93], [1.99, 1.65, 15.93], [2.4, 0.87, 17.27], [4.86, 4.57, 17.27], [4.1, 0.64, 17.27], [1.64, 4.79, 17.27], [1.98, 1.66, 18.61], [4.45, 3.79, 18.62], [4.91, 1.87, 18.8], [2.46, 3.59, 18.82], [2.45, 0.86, 20.34], [0.0, 4.55, 20.42], [4.44, 1.07, 20.56], [2.0, 4.35, 20.6], [2.41, 3.59, 21.98], [4.83, 1.83, 21.95], [4.12, 3.34, 21.98], [1.63, 2.06, 21.96], [2.04, 4.38, 23.32], [4.41, 0.98, 23.26], [0.08, 4.51, 23.64], [2.53, 0.71, 23.08], [2.55, 8.92, 6.66], [0.09, 7.39, 6.65], [4.45, 9.23, 6.57], [1.99, 7.08, 6.57], [2.39, 6.32, 7.92], [4.85, 10.0, 7.92], [4.11, 6.09, 7.94], [1.65, 10.23, 7.94], [2.0, 7.09, 9.3], [4.46, 9.23, 9.3], [0.0, 7.29, 9.52], [2.47, 9.02, 9.52], [2.46, 6.3, 11.07], [4.92, 10.01, 11.07], [4.45, 6.5, 11.27], [1.99, 9.81, 11.27], [2.4, 9.02, 12.62], [4.86, 7.29, 12.62], [4.1, 8.8, 12.62], [1.64, 7.51, 12.62], [1.99, 9.81, 13.96], [4.45, 6.5, 13.96], [4.92, 10.01, 14.15], [2.46, 6.3, 14.15], [2.46, 9.02, 15.74], [4.92, 7.29, 15.74], [4.45, 9.22, 15.93], [1.99, 7.09, 15.93], [2.4, 6.31, 17.27], [4.86, 10.01, 17.27], [4.1, 6.08, 17.27], [1.64, 10.23, 17.27], [1.98, 7.1, 18.61], [4.45, 9.22, 18.62], [4.91, 7.29, 18.84], [2.46, 9.03, 18.81], [2.48, 6.28, 20.34], [0.01, 9.98, 20.42], [4.46, 6.49, 20.61], [2.02, 9.79, 20.6], [2.43, 9.02, 21.96], [4.88, 7.25, 22.0], [4.15, 8.78, 21.98], [1.67, 7.49, 21.94], [2.03, 9.76, 23.31], [4.48, 6.45, 23.34], [0.1, 10.09, 23.61], [2.61, 6.17, 23.06], [2.55, 14.36, 6.66], [0.09, 12.83, 6.65], [4.45, 14.67, 6.57], [1.99, 12.52, 6.57], [2.39, 11.76, 7.92], [4.85, 15.43, 7.92], [4.11, 11.53, 7.94], [1.65, 15.66, 7.94], [2.0, 12.52, 9.3], [4.46, 14.67, 9.3], [0.0, 12.73, 9.52], [2.47, 14.46, 9.52], [2.46, 11.74, 11.07], [4.92, 15.45, 11.07], [4.45, 11.94, 11.27], [1.99, 15.25, 11.27], [2.4, 14.46, 12.62], [4.86, 12.73, 12.62], [4.1, 14.24, 12.62], [1.64, 12.95, 12.62], [1.99, 15.25, 13.96], [4.45, 11.94, 13.96], [4.92, 15.45, 14.15], [2.46, 11.74, 14.15], [2.46, 14.46, 15.74], [4.92, 12.73, 15.74], [4.45, 14.66, 15.93], [1.99, 12.53, 15.93], [2.4, 11.74, 17.27], [4.86, 15.45, 17.27], [4.1, 11.52, 17.27], [1.64, 15.67, 17.27], [1.98, 12.54, 18.6], [4.44, 14.65, 18.6], [4.91, 12.72, 18.81], [2.44, 14.47, 18.83], [2.47, 11.73, 20.33], [4.9, 15.45, 20.35], [4.46, 11.93, 20.57], [1.96, 15.25, 20.61], [2.39, 14.47, 21.97], [4.85, 12.71, 21.94], [4.1, 14.24, 21.91], [1.64, 12.94, 21.91], [1.99, 15.19, 23.35], [4.43, 11.97, 23.28], [0.1, 15.57, 23.2], [2.57, 11.59, 23.07], [2.55, 19.8, 6.66], [0.09, 18.26, 6.65], [4.45, 20.11, 6.57], [1.99, 17.96, 6.57], [2.39, 17.2, 7.92], [4.85, 20.87, 7.92], [4.11, 16.97, 7.94], [1.65, 21.1, 7.94], [2.0, 17.96, 9.3], [4.46, 20.1, 9.3], [0.0, 18.17, 9.52], [2.47, 19.9, 9.52], [2.46, 17.18, 11.07], [4.92, 20.88, 11.07], [4.45, 17.38, 11.27], [1.99, 20.68, 11.27], [2.4, 19.9, 12.62], [4.86, 18.16, 12.62], [4.1, 19.68, 12.62], [1.64, 18.39, 12.62], [1.99, 20.68, 13.96], [4.45, 17.38, 13.96], [4.92, 20.89, 14.15], [2.46, 17.18, 14.15], [2.46, 19.9, 15.74], [4.92, 18.17, 15.74], [4.45, 20.1, 15.93], [1.99, 17.97, 15.93], [2.4, 17.18, 17.27], [4.86, 20.88, 17.27], [4.1, 16.96, 17.27], [1.64, 21.11, 17.27], [1.98, 17.97, 18.61], [4.43, 20.09, 18.61], [4.91, 18.17, 18.77], [2.44, 19.9, 18.82], [2.43, 17.18, 20.39], [4.88, 20.88, 20.35], [4.43, 17.39, 20.5], [1.94, 20.68, 20.62], [2.35, 19.86, 21.96], [4.76, 18.11, 21.9], [4.05, 19.65, 21.92], [1.57, 18.35, 21.96], [1.99, 20.62, 23.36], [4.23, 17.31, 23.16], [0.1, 20.93, 23.16], [2.32, 17.19, 23.57], [0.31, 12.22, 43.77], [0.31, 15.57, 43.77], [2.77, 13.89, 43.83], [2.76, 15.65, 41.29], [2.76, 12.14, 41.29], [0.3, 17.52, 41.35], [0.3, 12.05, 38.71], [0.3, 15.74, 38.71], [2.76, 13.9, 38.71], [2.76, 15.68, 36.13], [2.76, 12.12, 36.13], [0.3, 17.52, 36.13], [0.3, 12.05, 33.55], [0.3, 15.74, 33.55], [2.76, 13.9, 33.55], [2.76, 15.68, 30.96], [2.76, 12.12, 30.96], [0.3, 17.52, 30.96], [0.3, 12.1, 28.54], [0.41, 15.77, 28.39], [2.82, 13.91, 28.39], [2.98, 15.33, 25.67], [2.61, 11.86, 26.15], [0.93, 17.51, 25.92], [0.31, 4.97, 43.77], [0.31, 8.32, 43.77], [2.77, 6.64, 43.83], [2.76, 8.4, 41.29], [2.76, 4.89, 41.29], [0.3, 10.27, 41.35], [0.3, 4.8, 38.71], [0.3, 8.49, 38.71], [2.76, 6.64, 38.71], [2.76, 8.43, 36.13], [2.76, 4.87, 36.13], [0.3, 10.27, 36.13], [0.3, 4.8, 33.55], [0.3, 8.49, 33.55], [2.76, 6.64, 33.55], [2.76, 8.43, 30.96], [2.76, 4.87, 30.96], [0.3, 10.27, 30.96], [0.2, 4.87, 28.48], [0.21, 8.33, 28.53], [2.66, 6.63, 28.35], [2.56, 8.52, 25.4], [2.54, 4.84, 25.79], [0.08, 10.13, 26.23], [0.31, 19.47, 43.77], [0.31, 1.07, 43.77], [2.77, 21.14, 43.83], [2.76, 1.15, 41.29], [2.76, 19.39, 41.29], [0.3, 3.02, 41.35], [0.3, 19.3, 38.71], [0.3, 1.24, 38.71], [2.76, 21.15, 38.71], [2.76, 1.17, 36.13], [2.76, 19.37, 36.13], [0.3, 3.02, 36.13], [0.3, 19.3, 33.55], [0.3, 1.24, 33.55], [2.76, 21.15, 33.55], [2.76, 1.17, 30.96], [2.76, 19.37, 30.96], [0.3, 3.02, 30.96], [0.42, 19.32, 28.34], [0.3, 1.26, 28.44], [2.82, 21.18, 28.25], [2.61, 1.48, 26.0], [3.09, 19.51, 25.46], [0.08, 3.2, 25.98]], "relaxed_positions_A": [[2.55, 3.49, 6.66], [0.09, 1.95, 6.65], [4.45, 3.79, 6.57], [1.99, 1.64, 6.57], [2.39, 0.88, 7.92], [4.85, 4.56, 7.92], [4.11, 0.65, 7.94], [1.65, 4.79, 7.94], [2.0, 1.65, 9.3], [4.46, 3.79, 9.3], [0.0, 1.85, 9.52], [2.47, 3.58, 9.52], [2.46, 0.87, 11.07], [4.92, 4.57, 11.07], [4.45, 1.07, 11.27], [1.99, 4.37, 11.27], [2.4, 3.59, 12.62], [4.86, 1.85, 12.62], [4.1, 3.36, 12.62], [1.64, 2.08, 12.62], [1.99, 4.37, 13.96], [4.45, 1.07, 13.96], [4.92, 4.57, 14.15], [2.46, 0.87, 14.15], [2.46, 3.58, 15.74], [4.92, 1.85, 15.74], [4.45, 3.79, 15.93], [1.99, 1.65, 15.93], [2.4, 0.87, 17.27], [4.86, 4.57, 17.27], [4.1, 0.64, 17.27], [1.64, 4.79, 17.27], [1.98, 1.66, 18.61], [4.45, 3.79, 18.63], [4.91, 1.87, 18.8], [2.46, 3.59, 18.82], [2.45, 0.85, 20.34], [0.01, 4.56, 20.43], [4.44, 1.08, 20.56], [2.0, 4.35, 20.6], [2.41, 3.59, 21.98], [4.83, 1.83, 21.95], [4.11, 3.35, 21.97], [1.62, 2.06, 21.95], [2.03, 4.37, 23.32], [4.4, 0.99, 23.26], [0.08, 4.51, 23.63], [2.51, 0.71, 23.09], [2.55, 8.92, 6.66], [0.09, 7.39, 6.65], [4.45, 9.23, 6.57], [1.99, 7.08, 6.57], [2.39, 6.32, 7.92], [4.85, 10.0, 7.92], [4.11, 6.09, 7.94], [1.65, 10.23, 7.94], [2.0, 7.09, 9.3], [4.46, 9.23, 9.3], [0.0, 7.29, 9.52], [2.47, 9.02, 9.52], [2.46, 6.3, 11.07], [4.92, 10.01, 11.07], [4.45, 6.5, 11.27], [1.99, 9.81, 11.27], [2.4, 9.02, 12.62], [4.86, 7.29, 12.62], [4.1, 8.8, 12.62], [1.64, 7.51, 12.62], [1.99, 9.81, 13.96], [4.45, 6.5, 13.96], [4.92, 10.01, 14.15], [2.46, 6.3, 14.15], [2.46, 9.02, 15.74], [4.92, 7.29, 15.74], [4.45, 9.22, 15.93], [1.99, 7.09, 15.93], [2.4, 6.31, 17.27], [4.86, 10.01, 17.27], [4.1, 6.08, 17.27], [1.64, 10.23, 17.27], [1.99, 7.09, 18.62], [4.46, 9.22, 18.63], [4.92, 7.29, 18.84], [2.47, 9.02, 18.81], [2.48, 6.28, 20.34], [0.01, 9.99, 20.43], [4.46, 6.5, 20.61], [2.02, 9.79, 20.6], [2.43, 9.01, 21.96], [4.87, 7.26, 22.0], [4.14, 8.79, 21.99], [1.66, 7.49, 21.93], [2.03, 9.76, 23.32], [4.49, 6.46, 23.35], [0.1, 10.09, 23.61], [2.6, 6.17, 23.07], [2.55, 14.36, 6.66], [0.09, 12.83, 6.65], [4.45, 14.67, 6.57], [1.99, 12.52, 6.57], [2.39, 11.76, 7.92], [4.85, 15.43, 7.92], [4.11, 11.53, 7.94], [1.65, 15.66, 7.94], [2.0, 12.52, 9.3], [4.46, 14.67, 9.3], [0.0, 12.73, 9.52], [2.47, 14.46, 9.52], [2.46, 11.74, 11.07], [4.92, 15.45, 11.07], [4.45, 11.94, 11.27], [1.99, 15.25, 11.27], [2.4, 14.46, 12.62], [4.86, 12.73, 12.62], [4.1, 14.24, 12.62], [1.64, 12.95, 12.62], [1.99, 15.25, 13.96], [4.45, 11.94, 13.96], [4.92, 15.45, 14.15], [2.46, 11.74, 14.15], [2.46, 14.46, 15.74], [4.92, 12.73, 15.74], [4.45, 14.66, 15.93], [1.99, 12.53, 15.93], [2.4, 11.74, 17.27], [4.86, 15.45, 17.27], [4.1, 11.52, 17.27], [1.64, 15.67, 17.27], [1.99, 12.54, 18.61], [4.44, 14.65, 18.61], [4.92, 12.72, 18.81], [2.45, 14.47, 18.83], [2.47, 11.73, 20.34], [4.9, 15.45, 20.36], [4.46, 11.93, 20.57], [1.97, 15.25, 20.62], [2.39, 14.46, 21.97], [4.85, 12.71, 21.94], [4.1, 14.25, 21.91], [1.64, 12.94, 21.9], [1.99, 15.18, 23.36], [4.43, 11.97, 23.29], [0.09, 15.56, 23.22], [2.56, 11.59, 23.08], [2.55, 19.8, 6.66], [0.09, 18.26, 6.65], [4.45, 20.11, 6.57], [1.99, 17.96, 6.57], [2.39, 17.2, 7.92], [4.85, 20.87, 7.92], [4.11, 16.97, 7.94], [1.65, 21.1, 7.94], [2.0, 17.96, 9.3], [4.46, 20.1, 9.3], [0.0, 18.17, 9.52], [2.47, 19.9, 9.52], [2.46, 17.18, 11.07], [4.92, 20.88, 11.07], [4.45, 17.38, 11.27], [1.99, 20.68, 11.27], [2.4, 19.9, 12.62], [4.86, 18.16, 12.62], [4.1, 19.68, 12.62], [1.64, 18.39, 12.62], [1.99, 20.68, 13.96], [4.45, 17.38, 13.96], [4.92, 20.89, 14.15], [2.46, 17.18, 14.15], [2.46, 19.9, 15.74], [4.92, 18.17, 15.74], [4.45, 20.1, 15.93], [1.99, 17.97, 15.93], [2.4, 17.18, 17.27], [4.86, 20.88, 17.27], [4.1, 16.96, 17.27], [1.64, 21.11, 17.27], [1.98, 17.97, 18.61], [4.43, 20.1, 18.61], [4.92, 18.17, 18.77], [2.44, 19.89, 18.82], [2.43, 17.17, 20.4], [4.88, 20.89, 20.36], [4.43, 17.39, 20.5], [1.94, 20.67, 20.62], [2.34, 19.85, 21.97], [4.76, 18.11, 21.91], [4.05, 19.66, 21.91], [1.56, 18.35, 21.95], [1.99, 20.61, 23.36], [4.24, 17.32, 23.17], [0.09, 20.93, 23.17], [2.31, 17.18, 23.55], [0.31, 12.22, 43.84], [0.31, 15.57, 43.83], [2.77, 13.9, 43.9], [2.77, 15.65, 41.35], [2.77, 12.14, 41.35], [0.3, 17.52, 41.41], [0.31, 12.05, 38.78], [0.31, 15.74, 38.78], [2.77, 13.9, 38.78], [2.77, 15.68, 36.2], [2.77, 12.12, 36.2], [0.31, 17.52, 36.2], [0.31, 12.05, 33.61], [0.31, 15.74, 33.61], [2.77, 13.9, 33.61], [2.77, 15.68, 31.03], [2.77, 12.12, 31.03], [0.31, 17.52, 31.03], [0.3, 12.08, 28.57], [0.39, 15.78, 28.41], [2.81, 13.9, 28.44], [2.97, 15.33, 25.69], [2.61, 11.87, 26.15], [0.92, 17.51, 25.94], [0.31, 4.97, 43.84], [0.31, 8.32, 43.83], [2.77, 6.65, 43.9], [2.77, 8.4, 41.35], [2.77, 4.89, 41.35], [0.3, 10.27, 41.41], [0.31, 4.8, 38.78], [0.31, 8.49, 38.78], [2.77, 6.65, 38.78], [2.77, 8.43, 36.2], [2.77, 4.87, 36.2], [0.31, 10.27, 36.2], [0.31, 4.8, 33.61], [0.31, 8.49, 33.61], [2.77, 6.65, 33.61], [2.77, 8.43, 31.03], [2.77, 4.87, 31.03], [0.31, 10.27, 31.03], [0.21, 4.86, 28.51], [0.22, 8.34, 28.57], [2.67, 6.62, 28.4], [2.55, 8.52, 25.43], [2.56, 4.84, 25.8], [0.08, 10.12, 26.25], [0.31, 19.47, 43.84], [0.31, 1.07, 43.83], [2.77, 21.15, 43.9], [2.77, 1.15, 41.35], [2.77, 19.39, 41.35], [0.3, 3.02, 41.41], [0.31, 19.3, 38.78], [0.31, 1.24, 38.78], [2.77, 21.15, 38.78], [2.77, 1.18, 36.2], [2.77, 19.37, 36.2], [0.31, 3.02, 36.2], [0.31, 19.3, 33.61], [0.31, 1.24, 33.61], [2.77, 21.15, 33.61], [2.77, 1.18, 31.03], [2.77, 19.37, 31.03], [0.31, 3.02, 31.03], [0.42, 19.31, 28.38], [0.32, 1.28, 28.48], [2.84, 21.18, 28.34], [2.65, 1.44, 26.01], [3.12, 19.47, 25.48], [0.1, 3.18, 26.0]], "largest_force_eV_per_A": 0.049}, "run_times": ["structure search with the learned potential PET-MAD and D3 (264 atoms): 959 s on 16 vCPUs (AMD EPYC).", "r²SCAN+rVV10 potentials and edges of a bulk crystal in our DFT code, 2 runs (3 to 12 atoms): 5 s each on 16 vCPUs (AMD EPYC).", "HSE06 band edges of a bulk crystal in our DFT code, 2 runs (3 to 12 atoms): 6 to 9 s each on 16 vCPUs (AMD EPYC).", "r²SCAN+rVV10 relaxation of a slab in our DFT code, 3 runs (72 to 264 atoms): 79 to 1,072 s each on 16 vCPUs (Intel Xeon).", "r²SCAN+rVV10 single point of a slab in our DFT code, 3 runs (72 to 264 atoms): 52 to 395 s each on 16 vCPUs (Intel Xeon)."]}